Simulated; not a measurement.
{"material": "Pmn2₁ Cu₂MgSiS₄(010) on Cmcm InBr(010)", "family": "junctions of semiconductors and insulators", "design": {"substrate": "InBr", "film": "Cu2MgSiS4", "fit": 1}, "method": "One abrupt interface between two stoichiometric slabs in vacuum, at 0 K, with the film strained to the substrate. Indices are on the axes of each space group's standard setting. Each crystal was relaxed beforehand in r²SCAN+rVV10 in VASP. The learned potential PET-MAD ranked its faces and endings, and with D3 chose the arrangement, and but for magnetic metals and some other magnets set the film's thinning and inner displacements and each slab's far face, which DFT holds as they are. r²SCAN+rVV10 in our DFT code (PAW, 480 eV, dipole correction) relaxed up to 6 Å on each side of the interface, and the same atoms of each slab alone, for up to three pairs of endings. The values are those of the pair with the highest work of separation less the cost of its two cuts, which is the potential's less what the bare slabs gain in DFT. Band edges are those of the unstrained bulk crystals in HSE06, plus any spin–orbit shift from r²SCAN in VASP, lined up by the atoms' potentials in each slab's middle, and followed to the interface along any field there.", "check_against_measurements": {"summary": "The valence offsets were compared with published measurements on 103 pairs, whatever face was measured, and the conduction offsets on 40, many of them derived from measured gaps. They were 0.91 and 0.93 eV off (root mean square). Half of the valence offsets were within 0.38 eV, but 19 missed by over 1 eV, and the worst by 3.9 eV. Sorted afterwards, those with a face that is said to be made neutral by a partly filled plane, or with a warning of a field, did no better than predicting no change, and those with a gap of over 6 eV were about 1.2 eV off. The work and the dipole are unchecked. About a fifth of the library was added after this comparison: most of its magnets, ordered alloys and semimetals, every crystal of over 24 atoms, and those with Pr, Nd or a noble gas.", "properties": {"valence offset": {"bar": "missed, with a mean error in a change of 0.92 eV, against a bar of 0.35 and 1.76 for predicting no change", "least_change_taken_as_resolved": "0.95 eV"}, "conduction offset": {"bar": "missed, with a mean error in a change of 0.70 eV, against a bar of 0.35 and 1.42 for predicting no change", "least_change_taken_as_resolved": "0.95 eV"}}}, "known_limit": "Our DFT code often warns that a k-mesh, which is shifted off Γ, lacks the crystal's symmetry. For 107 bulk crystals with that warning, the HSE06 gaps were within 0.1 eV of VASP's. Its effect on the slabs is untested.", "warnings": ["Nothing tests how far the two crystals would react in time, or whether this interface could be grown. Other faces, endings or oxygen contents can give very different values."], "substrate": {"formula": "InBr", "space_group": "Cmcm", "lattice_lengths_A": [4.499, 12.216, 4.54], "face": "(010)", "cells_in_the_ending": 1, "outer_planes_before_relaxing": "In, Br at 0.6 Å, Br at 3.0 Å", "on_the_relaxed_bare_face": "each element's outermost atom lies at a depth of 0.0 Å for In and 0.6 Å for Br", "hse06_gap_eV": 1.31, "r2scan_rvv10_gap_without_spin_orbit_coupling_eV": 1.1, "spin_orbit_coupling_included": true, "bare_ionisation_energy_eV": 4.47, "bare_electron_affinity_eV": 3.16}, "film": {"formula": "Cu2MgSiS4", "space_group": "Pmn2_1", "lattice_lengths_A": [7.507, 6.385, 6.154], "face": "(010)", "cells_in_the_ending": 1, "outer_planes_before_relaxing": "Cu₂S₂, MgSiS at 1.0 Å, S at 1.3 Å", "on_the_relaxed_bare_face": "each element's outermost atom lies at a depth of 0.0 Å for S, 0.6 Å for Cu, 1.0 Å for Si and 1.1 Å for Mg", "note": "The lattice lengths are the unstrained crystal's, and the bare levels the strained film's.", "hse06_gap_eV": 3.11, "r2scan_rvv10_gap_without_spin_orbit_coupling_eV": 2.24, "spin_orbit_coupling_included": true, "bare_ionisation_energy_eV": 6.01, "bare_electron_affinity_eV": 2.91}, "fit": "3 cells of Cu₂MgSiS₄(010) on 7 of InBr(010), with [10-1] along [201], in 143.0 Å² and 256 atoms; the film is strained by +3.8% and −0.6% in the plane and −1.4% along its normal", "values": {"valence_offset_eV": -1.24, "conduction_offset_eV": 0.56, "work_of_separation_J_per_m2": 0.32, "shortest_distance_across_A": 2.72, "interface_dipole_eV": 0.31, "alignment": "straddling (type I), with the lower conduction edge in InBr and the higher valence edge in InBr"}, "standard_errors": {}, "definitions": {"valence_offset_eV": "The film's valence edge less the substrate's.", "conduction_offset_eV": "The film's conduction edge less the substrate's.", "work_of_separation_J_per_m2": "The energy to part the interface into two relaxed slabs, with the film still strained.", "shortest_distance_across_A": "The shortest distance between an atom of the substrate and one of the film.", "interface_dipole_eV": "How far joining raises the film's levels against the substrate's, from where a common vacuum level puts them."}, "search": ["the learned potential PET-MAD, with D3's dispersion, relaxed 32 placings, and has a work of separation of 0.32 J/m² for this one", "InBr ends, before relaxing and in one cell of its face, in In, Br at 0.6 Å, Br at 3.0 Å", "Cu₂MgSiS₄ ends, before relaxing and in one cell of its face, in Cu₂S₂, MgSiS at 1.0 Å, S at 1.3 Å"], "other_endings": [], "bonding": "shortest distance across 2.72 Å (Cu–In, the film's atom first); contacts within 1.17 times their covalent radii and 0.7 Å of both atoms' shortest: Cu–In 2.1 per nm² at 2.72–2.93 Å", "structure": {"cell_A": [[-8.998, 4.54, 0.0], [-4.499, -13.62, 0.0], [0.0, 0.0, 56.0]], "symbols": "In Br Br In In Br Br In In Br Br In In Br Br In In Br Br In In Br Br In In Br Br In In Br Br In In Br Br In In Br Br In In Br Br In In Br Br In In Br Br In In Br Br In In Br Br In In Br Br In In Br Br In In Br Br In In Br Br In In Br Br In In Br Br In In Br Br In In Br Br In In Br Br In In Br Br In In Br Br In In Br Br In In Br Br In S S Cu Cu S Si Mg S S Mg Si S Cu Cu S S S S Cu Cu S Si Mg S S Mg Si S Cu Cu S S S S Cu Cu S Si Mg S S Mg Si S Cu Cu S S S S Cu Cu S Si Mg S S Mg Si S Cu Cu S S S S Cu Cu S Si Mg S S Mg Si S Cu Cu S S S S Cu Cu S Si Mg S S Mg Si S Cu Cu S S S S Cu Cu S Si Mg S S Mg Si S Cu Cu S S S S Cu Cu S Si Mg S S Mg Si S Cu Cu S S S S Cu Cu S Si Mg S S Mg Si S Cu Cu S S", "substrate_atoms": 112, "positions_from_the_learned_potential_A": [[-4.5, -5.68, 7.3], [-6.75, -7.94, 7.89], [-9.0, -5.67, 10.29], [-6.75, -7.94, 10.87], [-6.75, -5.67, 13.45], [-9.0, -7.94, 14.04], [-6.75, -5.67, 16.43], [-9.0, -7.94, 17.02], [-4.5, -5.67, 19.55], [-6.75, -7.94, 20.15], [-9.0, -5.67, 22.54], [-6.75, -7.94, 23.13], [-6.66, -5.65, 25.71], [-8.98, -7.92, 26.15], [-6.6, -5.61, 28.65], [-9.0, -7.99, 29.14], [-4.5, -1.14, 7.3], [-6.75, -3.4, 7.89], [-9.0, -1.13, 10.29], [-6.75, -3.4, 10.87], [-6.75, -1.14, 13.45], [-9.0, -3.4, 14.04], [-6.75, -1.14, 16.43], [-9.0, -3.4, 17.02], [-4.5, -1.14, 19.55], [-6.75, -3.4, 20.15], [-9.0, -1.14, 22.54], [-6.75, -3.4, 23.13], [-6.74, -1.12, 25.77], [-8.96, -3.38, 26.38], [-6.77, -1.11, 28.64], [-8.77, -3.56, 29.36], [-9.0, -10.22, 7.3], [-6.75, 1.14, 7.89], [-9.0, 3.41, 10.29], [-6.75, 1.14, 10.87], [-6.75, 3.4, 13.45], [-9.0, 1.14, 14.04], [-11.25, -10.21, 16.43], [-9.0, 1.14, 17.02], [-9.0, -10.21, 19.55], [-6.75, 1.14, 20.15], [-9.0, 3.4, 22.54], [-6.75, 1.14, 23.13], [-6.77, 3.37, 25.69], [-9.0, 1.19, 26.4], [-6.82, 3.4, 28.63], [-9.12, 1.26, 29.48], [-9.0, -1.14, 7.3], [-11.25, -3.4, 7.89], [-4.5, -5.67, 10.29], [-11.25, -3.4, 10.87], [-2.25, -5.67, 13.45], [-4.5, -7.94, 14.04], [-2.25, -5.67, 16.43], [-4.5, -7.94, 17.02], [-9.0, -1.14, 19.55], [-11.25, -3.4, 20.15], [-4.5, -5.67, 22.54], [-11.25, -3.4, 23.13], [-2.16, -5.65, 25.82], [-4.48, -7.92, 26.1], [-2.16, -5.61, 28.77], [-4.53, -8.03, 29.16], [-9.0, 3.4, 7.3], [-2.25, -3.4, 7.89], [-4.5, -1.13, 10.29], [-2.25, -3.4, 10.87], [-2.25, -1.14, 13.45], [-4.5, -3.4, 14.04], [-2.25, -1.14, 16.43], [-4.5, -3.4, 17.02], [-9.0, 3.4, 19.55], [-2.25, -3.4, 20.15], [-4.5, -1.14, 22.54], [-2.25, -3.4, 23.13], [-2.24, -1.14, 25.75], [-4.47, -3.38, 26.41], [-2.32, -1.07, 28.68], [-4.38, -3.39, 29.4], [-4.5, -10.22, 7.3], [-6.75, -12.48, 7.89], [-9.0, -10.21, 10.29], [-6.75, -12.48, 10.87], [-6.75, -10.21, 13.45], [-4.5, 1.14, 14.04], [-6.75, -10.21, 16.43], [-4.5, 1.14, 17.02], [-4.5, -10.21, 19.55], [-6.75, -12.48, 20.15], [-9.0, -10.21, 22.54], [-6.75, -12.48, 23.13], [-6.73, -10.23, 25.7], [-4.51, 1.16, 26.2], [-6.8, -10.23, 28.67], [-4.62, 1.19, 29.25], [-9.0, -5.68, 7.3], [-11.25, -7.94, 7.89], [-4.5, -10.21, 10.29], [-11.25, -7.94, 10.87], [-11.25, -5.67, 13.45], [-4.5, -12.48, 14.04], [-11.25, -5.67, 16.43], [-4.5, -12.48, 17.02], [-9.0, -5.67, 19.55], [-11.25, -7.94, 20.15], [-4.5, -10.21, 22.54], [-11.25, -7.94, 23.13], [-11.18, -5.64, 25.72], [-4.48, -12.44, 26.07], [-11.09, -5.57, 28.7], [-4.41, -12.37, 29.13], [-5.56, 2.35, 48.69], [-9.66, 1.59, 48.7], [-5.11, 0.27, 48.02], [-8.98, -0.41, 48.03], [-3.03, -0.51, 47.84], [-8.52, -10.19, 47.69], [-7.74, 2.63, 47.55], [-6.89, -0.99, 47.45], [-8.38, -10.79, 45.62], [-3.24, 0.43, 45.55], [-7.02, -0.34, 45.4], [-7.54, 1.74, 45.27], [-4.37, -2.93, 44.52], [-8.15, -3.74, 44.51], [-5.13, -0.76, 44.44], [-8.54, -1.47, 44.41], [-5.54, 2.32, 42.36], [-9.64, 1.52, 42.34], [-5.16, 0.04, 42.27], [-8.9, -0.66, 42.27], [-3.05, -0.53, 41.49], [-8.51, -10.18, 41.36], [-7.74, 2.68, 41.24], [-6.89, -0.98, 41.16], [-8.39, -10.82, 39.32], [-3.24, 0.41, 39.25], [-7.01, -0.34, 39.12], [-7.55, 1.74, 39.0], [-4.4, -2.92, 38.21], [-8.16, -3.75, 38.22], [-5.14, -0.75, 38.14], [-8.54, -1.47, 38.12], [-5.53, 2.32, 36.07], [-9.65, 1.53, 36.02], [-5.13, 0.07, 35.99], [-8.89, -0.64, 35.99], [-3.04, -0.52, 35.24], [-8.52, -10.17, 35.07], [-7.74, 2.73, 35.0], [-6.89, -0.94, 34.93], [-8.38, -10.83, 33.01], [-3.24, 0.39, 33.0], [-6.99, -0.34, 32.88], [-7.49, 1.78, 32.72], [-4.49, -2.85, 32.14], [-8.2, -3.52, 32.14], [-5.14, -0.72, 31.9], [-8.57, -1.33, 31.86], [-4.06, -3.7, 48.69], [-8.16, -4.46, 48.7], [-3.61, -5.78, 48.02], [-7.48, -6.46, 48.03], [-10.53, -2.03, 47.84], [-2.52, -2.63, 47.69], [-6.24, -3.42, 47.55], [-5.39, -7.04, 47.45], [-2.38, -3.23, 45.62], [-10.74, -1.09, 45.55], [-5.52, -6.39, 45.4], [-6.04, -4.31, 45.27], [-11.87, -4.44, 44.52], [-6.65, -9.79, 44.51], [-3.63, -6.81, 44.44], [-7.04, -7.52, 44.41], [-4.04, -3.73, 42.36], [-8.14, -4.53, 42.34], [-3.66, -6.01, 42.27], [-7.4, -6.71, 42.27], [-10.55, -2.05, 41.49], [-2.51, -2.61, 41.36], [-6.24, -3.37, 41.24], [-5.39, -7.03, 41.16], [-2.39, -3.25, 39.32], [-10.74, -1.1, 39.25], [-5.51, -6.4, 39.12], [-6.05, -4.31, 39.0], [-11.9, -4.44, 38.21], [-6.66, -9.8, 38.22], [-3.64, -6.8, 38.14], [-7.04, -7.52, 38.12], [-4.05, -3.73, 36.04], [-8.15, -4.52, 36.04], [-3.65, -5.99, 35.99], [-7.41, -6.7, 35.99], [-10.55, -2.04, 35.23], [-2.53, -2.59, 35.06], [-6.26, -3.33, 34.96], [-5.41, -6.98, 34.93], [-2.41, -3.23, 32.98], [-10.74, -1.08, 33.01], [-5.56, -6.39, 32.88], [-6.13, -4.29, 32.68], [-3.0, -8.75, 32.41], [-6.61, -9.61, 32.4], [-3.68, -6.68, 31.91], [-7.05, -7.5, 31.85], [-11.56, -5.22, 48.69], [-6.66, -10.52, 48.7], [-11.11, -7.29, 48.02], [-5.98, -12.51, 48.03], [-9.03, -8.08, 47.84], [-10.02, -4.14, 47.69], [-4.74, -9.47, 47.55], [-12.89, -8.56, 47.45], [-9.88, -4.74, 45.62], [-9.24, -7.14, 45.55], [-13.02, -7.9, 45.4], [-4.54, -10.37, 45.27], [-10.37, -10.49, 44.52], [-9.65, 2.32, 44.51], [-11.13, -8.32, 44.44], [-1.05, 0.04, 44.41], [-11.54, -5.25, 42.36], [-6.64, -10.59, 42.34], [-11.16, -7.52, 42.27], [-5.9, -12.76, 42.27], [-9.05, -8.1, 41.49], [-10.01, -4.13, 41.36], [-4.74, -9.43, 41.24], [-12.89, -8.55, 41.16], [-9.89, -4.76, 39.32], [-9.24, -7.15, 39.25], [-13.01, -7.91, 39.12], [-4.55, -10.37, 39.0], [-10.4, -10.49, 38.21], [-9.66, 2.31, 38.22], [-11.13, -8.31, 38.14], [-1.04, 0.05, 38.12], [-11.55, -5.24, 36.05], [-6.63, -10.57, 36.03], [-11.13, -7.49, 35.99], [-5.88, -12.74, 35.99], [-9.05, -8.09, 35.2], [-10.02, -4.11, 35.07], [-4.75, -9.37, 34.94], [-12.88, -8.5, 34.92], [-9.9, -4.74, 33.0], [-9.26, -7.15, 32.97], [-13.02, -7.93, 32.87], [-4.54, -10.36, 32.64], [-10.45, -10.26, 32.38], [-9.57, 2.4, 32.2], [-11.17, -8.24, 31.83], [-1.05, 0.03, 31.88]], "relaxed_positions_A": [[-4.5, -5.68, 7.3], [-6.75, -7.94, 7.89], [-9.0, -5.67, 10.29], [-6.75, -7.94, 10.87], [-6.75, -5.67, 13.45], [-9.0, -7.94, 14.04], [-6.75, -5.67, 16.43], [-9.0, -7.94, 17.02], [-4.5, -5.67, 19.55], [-6.75, -7.94, 20.15], [-9.0, -5.67, 22.54], [-6.75, -7.94, 23.13], [-6.66, -5.66, 25.66], [-8.97, -7.92, 26.21], [-6.55, -5.64, 28.64], [-9.03, -8.03, 29.15], [-4.5, -1.14, 7.3], [-6.75, -3.4, 7.89], [-9.0, -1.13, 10.29], [-6.75, -3.4, 10.87], [-6.75, -1.14, 13.45], [-9.0, -3.4, 14.04], [-6.75, -1.14, 16.43], [-9.0, -3.4, 17.02], [-4.5, -1.14, 19.55], [-6.75, -3.4, 20.15], [-9.0, -1.14, 22.54], [-6.75, -3.4, 23.13], [-6.75, -1.11, 25.75], [-8.94, -3.4, 26.44], [-6.76, -1.11, 28.65], [-8.72, -3.64, 29.33], [-9.0, -10.22, 7.3], [-6.75, 1.14, 7.89], [-9.0, 3.41, 10.29], [-6.75, 1.14, 10.87], [-6.75, 3.4, 13.45], [-9.0, 1.14, 14.04], [-11.25, -10.21, 16.43], [-9.0, 1.14, 17.02], [-9.0, -10.21, 19.55], [-6.75, 1.14, 20.15], [-9.0, 3.4, 22.54], [-6.75, 1.14, 23.13], [-6.79, 3.38, 25.66], [-9.01, 1.18, 26.44], [-6.83, 3.4, 28.64], [-9.17, 1.27, 29.45], [-9.0, -1.14, 7.3], [-11.25, -3.4, 7.89], [-4.5, -5.67, 10.29], [-11.25, -3.4, 10.87], [-2.25, -5.67, 13.45], [-4.5, -7.94, 14.04], [-2.25, -5.67, 16.43], [-4.5, -7.94, 17.02], [-9.0, -1.14, 19.55], [-11.25, -3.4, 20.15], [-4.5, -5.67, 22.54], [-11.25, -3.4, 23.13], [-2.16, -5.65, 25.79], [-4.47, -7.93, 26.12], [-2.13, -5.63, 28.78], [-4.52, -8.06, 29.15], [-9.0, 3.4, 7.3], [-2.25, -3.4, 7.89], [-4.5, -1.13, 10.29], [-2.25, -3.4, 10.87], [-2.25, -1.14, 13.45], [-4.5, -3.4, 14.04], [-2.25, -1.14, 16.43], [-4.5, -3.4, 17.02], [-9.0, 3.4, 19.55], [-2.25, -3.4, 20.15], [-4.5, -1.14, 22.54], [-2.25, -3.4, 23.13], [-2.25, -1.12, 25.69], [-4.45, -3.39, 26.46], [-2.34, -1.05, 28.65], [-4.36, -3.4, 29.36], [-4.5, -10.22, 7.3], [-6.75, -12.48, 7.89], [-9.0, -10.21, 10.29], [-6.75, -12.48, 10.87], [-6.75, -10.21, 13.45], [-4.5, 1.14, 14.04], [-6.75, -10.21, 16.43], [-4.5, 1.14, 17.02], [-4.5, -10.21, 19.55], [-6.75, -12.48, 20.15], [-9.0, -10.21, 22.54], [-6.75, -12.48, 23.13], [-6.75, -10.22, 25.66], [-4.52, 1.14, 26.23], [-6.82, -10.22, 28.68], [-4.62, 1.18, 29.25], [-9.0, -5.68, 7.3], [-11.25, -7.94, 7.89], [-4.5, -10.21, 10.29], [-11.25, -7.94, 10.87], [-11.25, -5.67, 13.45], [-4.5, -12.48, 14.04], [-11.25, -5.67, 16.43], [-4.5, -12.48, 17.02], [-9.0, -5.67, 19.55], [-11.25, -7.94, 20.15], [-4.5, -10.21, 22.54], [-11.25, -7.94, 23.13], [-11.18, -5.64, 25.68], [-4.49, -12.45, 26.08], [-11.05, -5.58, 28.72], [-4.42, -12.36, 29.12], [-5.56, 2.36, 48.69], [-9.67, 1.6, 48.7], [-5.12, 0.28, 48.03], [-8.99, -0.4, 48.03], [-3.04, -0.5, 47.85], [-8.53, -10.18, 47.7], [-7.75, 2.65, 47.55], [-6.9, -0.98, 47.45], [-8.39, -10.78, 45.62], [-3.25, 0.44, 45.55], [-7.03, -0.33, 45.4], [-7.55, 1.75, 45.27], [-4.38, -2.92, 44.53], [-8.15, -3.72, 44.52], [-5.14, -0.74, 44.44], [-8.55, -1.46, 44.42], [-5.55, 2.33, 42.37], [-9.65, 1.53, 42.35], [-5.17, 0.06, 42.28], [-8.91, -0.65, 42.28], [-3.06, -0.52, 41.49], [-8.52, -10.17, 41.37], [-7.75, 2.69, 41.25], [-6.9, -0.97, 41.17], [-8.4, -10.8, 39.33], [-3.25, 0.43, 39.25], [-7.02, -0.33, 39.13], [-7.56, 1.75, 39.01], [-4.41, -2.91, 38.22], [-8.17, -3.73, 38.22], [-5.14, -0.73, 38.15], [-8.55, -1.46, 38.13], [-5.54, 2.34, 36.07], [-9.67, 1.53, 36.03], [-5.13, 0.08, 35.99], [-8.91, -0.63, 35.99], [-3.05, -0.52, 35.22], [-8.52, -10.17, 35.07], [-7.76, 2.72, 34.98], [-6.89, -0.94, 34.93], [-8.38, -10.83, 33.01], [-3.24, 0.37, 32.96], [-6.99, -0.35, 32.88], [-7.48, 1.77, 32.73], [-4.49, -2.89, 32.03], [-8.2, -3.55, 32.01], [-5.15, -0.73, 31.9], [-8.57, -1.33, 31.87], [-4.06, -3.69, 48.69], [-8.17, -4.45, 48.7], [-3.62, -5.77, 48.03], [-7.49, -6.45, 48.03], [-10.54, -2.01, 47.85], [-2.53, -2.62, 47.7], [-6.25, -3.41, 47.55], [-5.4, -7.03, 47.45], [-2.39, -3.21, 45.62], [-10.75, -1.07, 45.55], [-5.53, -6.38, 45.4], [-6.05, -4.3, 45.27], [-11.88, -4.43, 44.53], [-6.65, -9.78, 44.52], [-3.64, -6.8, 44.44], [-7.05, -7.51, 44.42], [-4.05, -3.72, 42.37], [-8.15, -4.52, 42.35], [-3.67, -6.0, 42.28], [-7.41, -6.7, 42.28], [-10.56, -2.03, 41.49], [-2.52, -2.6, 41.37], [-6.25, -3.36, 41.25], [-5.4, -7.02, 41.17], [-2.4, -3.24, 39.33], [-10.75, -1.09, 39.25], [-5.52, -6.38, 39.13], [-6.06, -4.3, 39.01], [-11.91, -4.42, 38.22], [-6.67, -9.79, 38.22], [-3.64, -6.79, 38.15], [-7.05, -7.51, 38.13], [-4.06, -3.71, 36.04], [-8.16, -4.52, 36.04], [-3.65, -5.97, 35.99], [-7.42, -6.69, 35.99], [-10.55, -2.03, 35.22], [-2.54, -2.6, 35.04], [-6.27, -3.34, 34.92], [-5.41, -6.98, 34.92], [-2.42, -3.22, 32.97], [-10.73, -1.07, 32.99], [-5.55, -6.39, 32.86], [-6.13, -4.31, 32.66], [-3.0, -8.77, 32.38], [-6.62, -9.63, 32.33], [-3.66, -6.69, 31.92], [-7.04, -7.51, 31.84], [-11.56, -5.2, 48.69], [-6.67, -10.5, 48.7], [-11.12, -7.28, 48.03], [-5.99, -12.5, 48.03], [-9.04, -8.07, 47.85], [-10.03, -4.13, 47.7], [-4.75, -9.46, 47.55], [-12.89, -8.54, 47.45], [-9.89, -4.73, 45.62], [-9.25, -7.13, 45.55], [-13.02, -7.89, 45.4], [-4.55, -10.35, 45.27], [-10.38, -10.48, 44.53], [-9.65, 2.33, 44.52], [-11.14, -8.31, 44.44], [-1.05, 0.05, 44.42], [-11.55, -5.24, 42.37], [-6.65, -10.58, 42.35], [-11.17, -7.51, 42.28], [-5.91, -12.75, 42.28], [-9.06, -8.09, 41.49], [-10.02, -4.12, 41.37], [-4.75, -9.41, 41.25], [-12.9, -8.53, 41.17], [-9.9, -4.75, 39.33], [-9.25, -7.14, 39.25], [-13.02, -7.9, 39.13], [-4.56, -10.36, 39.01], [-10.41, -10.48, 38.22], [-9.67, 2.32, 38.22], [-11.14, -8.3, 38.15], [-1.05, 0.06, 38.13], [-11.56, -5.23, 36.05], [-6.64, -10.56, 36.04], [-11.13, -7.48, 35.99], [-5.9, -12.73, 35.99], [-9.05, -8.09, 35.19], [-10.03, -4.11, 35.06], [-4.76, -9.38, 34.91], [-12.89, -8.5, 34.92], [-9.89, -4.74, 33.0], [-9.25, -7.16, 32.93], [-13.02, -7.94, 32.86], [-4.54, -10.37, 32.63], [-10.45, -10.26, 32.34], [-9.57, 2.37, 32.13], [-11.17, -8.23, 31.83], [-1.05, 0.02, 31.87]], "largest_force_eV_per_A": 0.031}, "run_times": ["structure search with the learned potential PET-MAD and D3 (256 atoms): 505 s on 16 vCPUs (AMD EPYC).", "r²SCAN+rVV10 potentials and edges of a bulk crystal in our DFT code, 2 runs (4 to 16 atoms): 7 to 19 s each on 16 vCPUs (AMD EPYC, Intel Xeon).", "HSE06 band edges of a bulk crystal in our DFT code, 2 runs (4 to 16 atoms): 8 to 22 s each on 16 vCPUs (AMD EPYC, Intel Xeon).", "r²SCAN+rVV10 relaxation of a slab in our DFT code, 3 runs (112 to 256 atoms): 70 to 1,028 s each on 16 vCPUs (AMD EPYC).", "r²SCAN+rVV10 single point of a slab in our DFT code, 3 runs (112 to 256 atoms): 56 to 920 s each on 16 vCPUs (AMD EPYC, Intel Xeon)."]}